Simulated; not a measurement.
{"subject": "Diffusion of S in place of Rh, with one Rh vacancy, along the Σ3 (111)[1-10] symmetric tilt boundary of RhAl (CsCl type)", "series": ["Vacancies, alone or with a guest, diffusing along the Σ3 (111)[1-10] symmetric tilt boundary of RhAl (CsCl type), in which the moving element changes", "Diffusion of S in place of Rh, with one Rh vacancy, along grain boundaries of RhAl (CsCl type), in which the boundary changes"], "method": "Plane-wave PAW r²SCAN, at a cutoff of 450 eV, with no spin–orbit coupling, zero-point energy, tunnelling or entropy. The periodic cell has 112 sites and one defect, 8.4 Å from its images. Its size is fixed, as are the atoms at its second boundary, 12.4 Å away. The perfect crystal's cell has 128 sites, and meshes that are about as dense. The perfect crystal's lowest form was also relaxed in r²SCAN in a cell of 432 sites. That changes its lowest energy by -0.27 eV in r²SCAN, and the segregation energies count from there. PBEsol and RPBE take r²SCAN's change. The perfect crystal's barriers are still the smaller cell's. A learned potential proposed the defect's forms and the hops between them, some of several atoms at once, within about 4.5 Å of the boundary. An optimiser of ours then relaxed on r²SCAN's forces the forms that might be lowest, and the forms and saddles of the lowest routes, aiming at 0.03 eV/Å, on 6 k-points and with a Gaussian smearing of 0.25 eV. Those runs had no spin. Hops in which atoms pass from site to site in a ring round the cell, or that take an antisite about half its width from the rest of the defect, were left out. Each relaxed hop was traced from end to end, in steps that move no atom by more than about 1 Å, so a short one may have no points but its ends and its top. No frequencies were calculated. Each energy is a single point on 39 k-points, with a search for lower electronic states, extrapolated from a smearing of 0.15 eV. There the program solves a few k-points and interpolates to the rest, and the search's trials take a coarser mesh. The other methods are such single points on r²SCAN's deciding structures, on 39 k-points, scaled to their own volume of RhAl: PBEsol (360 eV, lengths × 0.9977) and RPBE (360 eV, lengths × 1.0142). Lengths, charges and moments are r²SCAN's. A route is a chain of hops that carries S on without end, at least partly along the named direction, and its migration barrier is its highest point over that defect's lowest form. A guest and its vacancy or extra atom travel together, within about half the cell's width, so routes on which they part are left out. Of the host's atoms only Rh was sent from site to site, so forms and routes with antisites weren't sought, though any that turned up count. They could raise or lower the barrier. Each migration barrier counts from the lowest state in its own cell, so where the boundary binds the mover it can have a higher one than the crystal and still carry more.", "known_errors": "In random cases without a gap, a second search, twice as hard and on another potential, changed the easiest direction's value by 0.03 eV on average (2% of the mean value), and by over 0.1 eV in 4 of 32, and the other direction's by 0.02 eV on average (1% of the mean value), and by over 0.1 eV in 3 of 32. In tests, mostly of metals' grain boundaries, a new search in a cell of about twice the area changed the easiest direction's value by 0.15 eV on average (8% of the mean value), and by over 0.1 eV in 7 of 12, and the other direction's by 0.13 eV on average (6% of the mean value), and by over 0.1 eV in 3 of 11. One ordered boundary or interface at 0 K isn't a real one, which is more disordered and has many routes. ", "lab_check": "Too few measurements could be compared to pass or fail our migration barriers in conducting compounds. The mean error of r²SCAN was 1.56 eV for 3 loosely measured activation energies of guests in films of TiN (205% of their size, with all of ours too high). Such measurements disagree widely, and a film may have open gaps between its grains.", "clean_boundary": {"method": "r²SCAN", "crystal": "CsCl type", "sigma": 3, "disorientation_deg": 60.0, "energy_J_m2": 1.667, "excess_volume_A": 0.4, "work_of_separation_J_m2": 3.26, "roomiest_hole_radius_A": 2.08, "roomiest_hole_radius_in_the_bulk_A": 1.67, "repeat_in_coincidence_cells": 1, "found_by": "A search of 989 trials on interatomic potentials, ranked by the learned PET-MAD, varied the grains' slide, the boundary's number of atoms and its repeat, at the crystal's composition. r²SCAN relaxed the lowest candidates, and this is the lowest of those that ended soundly, or the simplest that ties with it."}, "doubts": ["Some of these results are doubtful; see the notes after them."], "in_the_perfect_crystal": [{"defect": "S in place of Rh, with one Rh vacancy", "searched": {"PET-MAD": {"starts": 22, "forms": 8, "paths": 97}, "r²SCAN": {"forms": 2, "paths": 2, "further_tops_looked_at": 4}}, "forms": [{"form": "A", "S": {"neighbours_A": {"Al": [2.32, 2.33, 2.33, 2.33]}, "next_atom_beyond_those_A": 2.94, "Voronoi_volume_A3": 14.4, "from_the_nearest_Rh_site_A": 0.65, "Bader_charge_e": -1.83}, "emptiest_Rh_site_before_it_was_emptied": {"neighbours_A": {"Al": [2.58, 2.58, 2.58, 2.58, 2.58, 2.58, 2.58, 2.58], "Rh": [2.98, 2.98, 2.98, 2.98, 2.98, 2.98]}, "next_atom_beyond_those_A": 4.21, "Voronoi_volume_A3": 13.2}, "nearest_atom_to_that_site_now_A": 2.33, "S_to_that_A": 2.33, "over_the_lowest_form_eV": {"r²SCAN": 0.0}}, {"form": "B", "S": {"neighbours_A": {"Al": [2.21, 2.21, 2.72, 2.72, 2.73, 2.73], "Rh": [2.47, 2.47]}, "next_atom_beyond_those_A": 3.2, "Voronoi_volume_A3": 13.5, "from_the_nearest_Rh_site_A": 0.87, "Bader_charge_e": -1.57}, "emptiest_Rh_site_before_it_was_emptied": {"neighbours_A": {"Al": [2.58, 2.58, 2.58, 2.58, 2.58, 2.58, 2.58, 2.58], "Rh": [2.98, 2.98, 2.98, 2.98, 2.98, 2.98]}, "next_atom_beyond_those_A": 4.21, "Voronoi_volume_A3": 13.2}, "nearest_atom_to_that_site_now_A": 2.48, "S_to_that_A": 3.34, "over_the_lowest_form_eV": {"r²SCAN": 0.53}}], "main_hops": [{"hop": 1, "between_forms": ["A", "A"], "atoms_that_move_A": [["S", 1.68]], "S_at_the_top": {"neighbours_A": {"Al": [2.23, 2.23, 2.23, 2.23]}, "next_atom_beyond_those_A": 3.39, "Voronoi_volume_A3": 16.0, "Bader_charge_e": -1.8}, "top_over_its_two_ends_eV": {"r²SCAN": [0.35, 0.35]}, "top_over_the_lowest_form_eV": {"r²SCAN": 0.35}}, {"hop": 2, "between_forms": ["B", "A"], "atoms_that_move_A": [["Rh", 3.04]], "Rh_at_the_top": {"neighbours_A": {"Al": [2.31, 2.33, 2.39, 2.4], "S": [2.4]}, "next_atom_beyond_those_A": 3.23, "Voronoi_volume_A3": 16.2, "Bader_charge_e": -1.45}, "top_over_its_two_ends_eV": {"r²SCAN": [2.95, 3.48]}, "top_over_the_lowest_form_eV": {"r²SCAN": 3.48}}], "lowest_route_in_any_direction": {"hops_in_a_repeat": 5, "repeat_A": 2.98, "highest_hop": 2, "migration_barrier_eV": {"r²SCAN": 3.48, "PBEsol": 3.43, "RPBE": 3.08}}}], "at_the_boundary": [{"defect": "S in place of Rh, with one Rh vacancy", "searched": {"PET-MAD": {"starts": 47, "forms": 53, "paths": 346}, "r²SCAN": {"forms": 6, "paths": 4, "further_tops_looked_at": 2}}, "forms": [{"form": "A", "S": {"height_A": 0.0, "neighbours_A": {"Rh": [2.55, 2.55, 2.56], "Al": [2.74, 2.74, 2.74, 2.74, 2.74, 2.74]}, "next_atom_beyond_those_A": 3.63, "Voronoi_volume_A3": 16.9, "from_the_nearest_Rh_site_A": 1.93}, "emptiest_Rh_site_before_it_was_emptied": {"height_A": 1.93, "neighbours_A": {"Al": [2.53, 2.53, 2.53, 2.55, 2.55, 2.55, 2.55], "Rh": [2.99, 2.99, 2.99, 3.11, 3.11, 3.11]}, "next_atom_beyond_those_A": 3.87, "Voronoi_volume_A3": 14.4}, "nearest_atom_to_that_site_now_A": 1.93, "S_to_that_A": 1.93, "over_the_lowest_form_eV": {"r²SCAN": 0.0}}, {"form": "B", "S": {"height_A": 1.37, "neighbours_A": {"Al": [2.33, 2.5, 2.82], "Rh": [2.52, 2.57, 3.02]}, "next_atom_beyond_those_A": 3.04, "Voronoi_volume_A3": 18.9, "from_the_nearest_Rh_site_A": 1.62}, "emptiest_Rh_site_before_it_was_emptied": {"height_A": 1.93, "neighbours_A": {"Al": [2.53, 2.53, 2.53, 2.55, 2.55, 2.55, 2.55], "Rh": [2.99, 2.99, 2.99, 3.11, 3.11, 3.11]}, "next_atom_beyond_those_A": 3.87, "Voronoi_volume_A3": 14.4}, "nearest_atom_to_that_site_now_A": 2.41, "S_to_that_A": 2.87, "host_atoms_well_off_their_sites": 1, "over_the_lowest_form_eV": {"r²SCAN": 1.11}}, {"form": "C", "S": {"height_A": 1.35, "neighbours_A": {"Rh": [2.47, 2.7, 2.71], "Al": [2.48, 2.58, 2.58, 2.73, 2.74]}, "next_atom_beyond_those_A": 3.31, "Voronoi_volume_A3": 15.8, "from_the_nearest_Rh_site_A": 1.39}, "antisites": ["Al on Rh, 5.2 Å from the empty site"], "atoms_between_sites": ["S"], "element_of_the_empty_site": "Rh", "emptiest_Rh_site_before_it_was_emptied": {"height_A": 0.0, "neighbours_A": {"Al": [2.71, 2.71, 2.72, 2.72, 2.72, 2.72, 2.72, 2.72], "Rh": [3.11, 3.11, 3.11, 3.11, 3.11, 3.11]}, "next_atom_beyond_those_A": 4.21, "Voronoi_volume_A3": 16.2}, "nearest_atom_to_that_site_now_A": 0.16, "S_to_that_A": 3.85, "host_atoms_well_off_their_sites": 1, "over_the_lowest_form_eV": {"r²SCAN": 1.12}}, {"form": "D", "S": {"height_A": 1.39, "neighbours_A": {"Al": [2.33, 2.42], "Rh": [2.39, 2.43, 2.44]}, "next_atom_beyond_those_A": 2.9, "Voronoi_volume_A3": 15.7, "from_the_nearest_Rh_site_A": 1.74}, "antisites": ["Al on Rh, 5.2 Å from the empty site"], "atoms_between_sites": ["Al", "Rh", "S"], "element_of_the_empty_site": "Rh", "emptiest_Rh_site_before_it_was_emptied": {"height_A": 1.93, "neighbours_A": {"Al": [2.53, 2.53, 2.53, 2.55, 2.55, 2.55, 2.55], "Rh": [2.99, 2.99, 2.99, 3.11, 3.11, 3.11]}, "next_atom_beyond_those_A": 3.87, "Voronoi_volume_A3": 14.4}, "nearest_atom_to_that_site_now_A": 1.47, "S_to_that_A": 2.71, "host_atoms_well_off_their_sites": 3, "over_the_lowest_form_eV": {"r²SCAN": 1.36}}], "main_hops": [{"hop": 1, "between_forms": ["D", "C"], "atoms_that_move_A": [["S", 1.53], ["Rh", 1.19]], "S_at_the_top": {"height_A": 1.35, "neighbours_A": {"Al": [2.33, 2.38], "Rh": [2.36, 2.42, 2.44]}, "next_atom_beyond_those_A": 3.16, "Voronoi_volume_A3": 15.8}, "top_over_its_two_ends_eV": {"r²SCAN": [0.12, 0.36]}, "top_over_the_lowest_form_eV": {"r²SCAN": 1.48}}, {"hop": 2, "between_forms": ["D", "B"], "atoms_that_move_A": [["Rh", 2.22], ["Al", 2.19], ["Al", 1.11]], "Rh_at_the_top": {"height_A": 0.46, "neighbours_A": {"S": [2.37], "Al": [2.44, 2.46, 2.48, 2.55]}, "next_atom_beyond_those_A": 2.86, "Voronoi_volume_A3": 16.4}, "top_over_its_two_ends_eV": {"r²SCAN": [0.46, 0.71]}, "top_over_the_lowest_form_eV": {"r²SCAN": 1.82}}], "lowest_route_along_[1-10]": {"hops_in_a_repeat": 8, "repeat_A": {"[1-10]": 2.11, "[11-2]": 3.65}, "highest_hop": 2, "migration_barrier_eV": {"r²SCAN": 1.82, "PBEsol": 1.8, "RPBE": 1.57}}, "lowest_route_along_[11-2]": {"hops_in_a_repeat": 8, "repeat_A": {"[1-10]": 2.11, "[11-2]": 3.65}, "highest_hop": 2, "migration_barrier_eV": {"r²SCAN": 1.82, "PBEsol": 1.8, "RPBE": 1.57}}}], "result": {"in the perfect crystal": {"migration_barrier_eV": {"r²SCAN": 3.48, "PBEsol": 3.43, "RPBE": 3.08}}, "along [1-10]": {"migration_barrier_eV": {"r²SCAN": 1.82, "PBEsol": 1.8, "RPBE": 1.57}}, "along [11-2]": {"migration_barrier_eV": {"r²SCAN": 1.82, "PBEsol": 1.8, "RPBE": 1.57}}, "segregation_energy_eV_negative_if_bound": {"r²SCAN": -1.8, "PBEsol": -1.79, "RPBE": -1.47}, "easiest_top_over_the_lowest_state_in_the_perfect_crystal_eV": {"r²SCAN": 0.02, "PBEsol": 0.01, "RPBE": 0.1}, "easiest_direction_less_the_perfect_crystal_eV": {"r²SCAN": -1.66, "PBEsol": -1.62, "RPBE": -1.51}, "agreement": "The methods agree on the sign. In r²SCAN, PBEsol and RPBE the migration barrier is lower along the boundary. They span 0.15 eV, or 9% of the largest.", "with_the_segregation_energy_counted": {"about": "That difference plus the segregation energy is the change in the activation energy of the flux that this defect carries, while it's dilute and in equilibrium with the perfect crystal. A strongly bound one soon fills its sites, and then gains less. Another defect may carry more.", "easiest_direction_less_the_perfect_crystal_eV": {"r²SCAN": -3.46, "PBEsol": -3.42, "RPBE": -2.98}, "agreement": "The methods agree on the sign. In r²SCAN, PBEsol and RPBE that flux has a lower activation energy along the boundary. They span 0.48 eV, or 14% of the largest."}, "log10_rates": {"about": "The common logarithm of (kT/h) exp(−E/kT), per second, with that migration barrier as E. The prefactor is assumed, and entropies and correlation are left out, so it may be off by a few powers of ten. It's for a defect that is already there.", "at_100_C": {"easiest direction": {"r²SCAN": -11.7, "PBEsol": -11.4, "RPBE": -8.3, "spread": 3.4}, "perfect crystal": {"r²SCAN": -34.1, "PBEsol": -33.4, "RPBE": -28.7, "spread": 5.4}}, "at_400_C": {"easiest direction": {"r²SCAN": -0.5, "PBEsol": -0.3, "RPBE": 1.4, "spread": 1.9}, "perfect crystal": {"r²SCAN": -12.9, "PBEsol": -12.5, "RPBE": -9.9, "spread": 3.0}}}}, "structures": {"of": "S in place of Rh, with one Rh vacancy, at the boundary, relaxed in r²SCAN", "cell_A": [[8.4246, 0.0, 0.0], [4.2123, 7.2959, 0.0], [0.0, 0.0, 24.8671]], "boundary_at_z_A": 12.43, "symbols": "Al Al Al Al Al Al Al Al Rh Rh Rh Rh Rh Rh Rh Rh Rh Rh Rh Rh Al Al Al Al Al Al Al Al Al Al Al Al Al Al Al Al Al Al Al Al Al Al Al Al Al Al Al Al Al Al Al Al Al Al Al Al Al Al Al Al Al Al Al Al Al Al Al Al Rh Rh Rh Rh Rh Rh Rh Rh Rh Rh Rh Rh Rh Rh Rh Rh Rh Rh Rh Rh Rh Rh Rh Rh Rh Rh Rh Rh Rh Rh Rh Rh Rh Rh Rh Rh Rh Rh Rh Rh Rh Rh S", "lowest_form_A": [[0.0, 0.0, 1.22], [0.0, 0.0, 23.64], [2.11, 3.65, 1.22], [2.11, 3.65, 23.64], [4.21, 0.0, 1.22], [4.21, 0.0, 23.64], [6.32, 3.65, 1.22], [6.32, 3.65, 23.64], [2.11, 1.22, 0.0], [4.21, 2.43, 1.93], [4.21, 2.43, 22.93], [4.21, 4.86, 0.0], [6.32, 6.08, 1.93], [6.32, 6.08, 22.93], [6.32, 1.22, 0.0], [8.43, 2.43, 1.93], [8.43, 2.43, 22.93], [8.43, 4.86, 0.0], [10.53, 6.08, 1.93], [10.53, 6.08, 22.93], [2.11, 1.22, 2.72], [4.21, 2.43, 4.48], [0.0, -0.0, 6.22], [2.11, 1.21, 8.05], [4.18, 2.41, 9.7], [-0.01, -0.01, 11.19], [-0.01, -0.01, 13.68], [4.18, 2.41, 15.16], [2.11, 1.21, 16.82], [0.0, -0.0, 18.65], [4.21, 2.43, 20.39], [2.11, 1.22, 22.15], [4.21, 4.86, 2.71], [6.32, 6.08, 4.48], [2.11, 3.64, 6.22], [4.21, 4.86, 7.94], [6.32, 6.11, 9.7], [2.11, 3.65, 11.19], [2.11, 3.65, 13.68], [6.32, 6.11, 15.16], [4.21, 4.86, 16.92], [2.11, 3.64, 18.65], [6.32, 6.08, 20.39], [4.21, 4.86, 22.16], [6.32, 1.22, 2.71], [8.43, 2.43, 4.48], [4.21, -0.0, 6.22], [6.32, 1.21, 7.94], [8.46, 2.41, 9.7], [4.22, -0.01, 11.19], [4.22, -0.01, 13.68], [8.46, 2.41, 15.16], [6.32, 1.21, 16.92], [4.21, -0.0, 18.65], [8.43, 2.43, 20.39], [6.32, 1.22, 22.16], [8.42, 4.86, 2.71], [10.53, 6.08, 4.47], [6.32, 3.65, 6.22], [8.43, 4.86, 7.94], [10.53, 6.08, 9.69], [6.32, 3.64, 11.21], [6.32, 3.64, 13.66], [10.53, 6.08, 15.18], [8.43, 4.86, 16.92], [6.32, 3.65, 18.65], [10.53, 6.08, 20.39], [8.42, 4.86, 22.16], [0.0, -0.0, 3.68], [2.11, 1.22, 5.37], [4.2, 2.42, 7.08], [-0.01, -0.01, 8.76], [4.32, 2.49, 12.43], [-0.01, -0.01, 16.11], [4.2, 2.42, 17.79], [2.11, 1.22, 19.5], [0.0, 0.0, 21.19], [2.11, 3.65, 3.68], [4.22, 4.86, 5.35], [6.32, 6.08, 7.08], [2.11, 3.65, 8.76], [4.21, 4.86, 10.48], [6.32, 5.96, 12.43], [4.21, 4.86, 14.38], [2.11, 3.65, 16.11], [6.32, 6.08, 17.79], [4.22, 4.86, 19.52], [2.11, 3.65, 21.19], [4.21, -0.0, 3.68], [6.32, 1.22, 5.35], [8.43, 2.42, 7.08], [4.22, -0.01, 8.76], [6.32, 1.21, 10.48], [8.32, 2.49, 12.43], [6.32, 1.21, 14.38], [4.22, -0.01, 16.11], [8.43, 2.42, 17.79], [6.32, 1.22, 19.52], [4.21, -0.0, 21.19], [6.32, 3.65, 3.67], [8.42, 4.86, 5.35], [10.53, 6.08, 7.04], [6.32, 3.64, 8.75], [8.42, 4.86, 10.48], [10.53, 6.07, 12.43], [8.42, 4.86, 14.38], [6.32, 3.64, 16.12], [10.53, 6.08, 17.83], [8.42, 4.86, 19.52], [6.32, 3.65, 21.19], [2.11, 1.21, 12.43]], "top_of_the_easiest_route_A": [[0.0, 0.0, 1.22], [0.0, 0.0, 23.64], [2.11, 3.65, 1.22], [2.11, 3.65, 23.64], [4.21, 0.0, 1.22], [4.21, 0.0, 23.64], [6.32, 3.65, 1.22], [6.32, 3.65, 23.64], [2.11, 1.22, 0.0], [4.21, 2.43, 1.93], [4.21, 2.43, 22.93], [4.21, 4.86, 0.0], [6.32, 6.08, 1.93], [6.32, 6.08, 22.93], [6.32, 1.22, 0.0], [8.43, 2.43, 1.93], [8.43, 2.43, 22.93], [8.43, 4.86, 0.0], [10.53, 6.08, 1.93], [10.53, 6.08, 22.93], [2.11, 1.22, 2.72], [4.23, 2.44, 4.47], [0.04, 0.02, 6.2], [2.16, 1.25, 8.03], [4.32, 2.42, 9.67], [0.33, 0.16, 11.12], [0.03, -0.05, 13.68], [4.17, 2.39, 15.16], [2.06, 1.18, 16.93], [-0.04, -0.03, 18.66], [4.19, 2.42, 20.4], [2.1, 1.21, 22.16], [4.22, 4.87, 2.71], [6.34, 6.1, 4.47], [2.14, 3.66, 6.23], [4.23, 4.88, 7.95], [6.29, 6.02, 9.58], [2.25, 3.0, 11.2], [2.06, 3.54, 13.64], [6.25, 6.02, 15.21], [4.16, 4.83, 16.92], [2.07, 3.62, 18.66], [6.3, 6.07, 20.4], [4.2, 4.86, 22.16], [6.32, 1.22, 2.7], [8.45, 2.45, 4.48], [4.24, 0.02, 6.24], [6.35, 1.23, 7.84], [8.52, 2.6, 9.68], [6.19, 0.25, 12.24], [3.95, -0.07, 13.48], [8.37, 2.4, 15.18], [6.27, 1.18, 16.98], [4.18, -0.03, 18.64], [8.41, 2.42, 20.4], [6.31, 1.21, 22.16], [8.43, 4.87, 2.71], [10.55, 6.09, 4.48], [6.35, 3.68, 6.19], [8.48, 4.9, 7.97], [10.58, 6.13, 9.74], [6.41, 3.7, 11.18], [6.26, 3.58, 13.68], [10.44, 6.02, 15.07], [8.38, 4.83, 16.92], [6.29, 3.62, 18.67], [10.51, 6.06, 20.39], [8.42, 4.86, 22.16], [0.02, 0.01, 3.67], [2.13, 1.23, 5.35], [4.24, 2.46, 7.03], [0.07, 0.0, 8.72], [4.43, 2.36, 12.45], [2.06, 1.18, 14.4], [-0.06, -0.04, 16.13], [4.17, 2.4, 17.81], [2.08, 1.19, 19.52], [-0.02, -0.01, 21.19], [2.12, 3.66, 3.67], [4.24, 4.88, 5.34], [6.36, 6.12, 7.04], [2.15, 3.67, 8.78], [4.18, 4.83, 10.54], [6.1, 5.91, 12.59], [4.12, 4.82, 14.4], [2.05, 3.62, 16.11], [6.28, 6.06, 17.81], [4.18, 4.84, 19.51], [2.09, 3.64, 21.19], [4.23, 0.01, 3.68], [6.35, 1.23, 5.32], [8.48, 2.46, 7.08], [4.29, 0.05, 8.78], [6.51, 1.38, 10.26], [8.37, 2.27, 12.46], [6.28, 1.17, 14.46], [4.17, -0.04, 16.08], [8.4, 2.4, 17.81], [6.29, 1.2, 19.52], [4.2, -0.01, 21.19], [6.33, 3.66, 3.66], [8.45, 4.88, 5.35], [10.57, 6.09, 7.05], [6.36, 3.72, 8.68], [9.79, 5.18, 11.97], [8.31, 4.8, 14.39], [6.27, 3.6, 16.16], [10.48, 6.05, 17.8], [8.4, 4.85, 19.51], [6.3, 3.64, 21.2], [3.78, -0.84, 11.11]]}, "notes_on_the_results": {"doubts": ["For S in place of Rh, with one Rh vacancy, at the boundary: its route along [1-10] passes a form with an atom on another element's site, and such routes weren't sought systematically.", "For S in place of Rh, with one Rh vacancy, at the boundary: its route along [11-2] passes a form with an atom on another element's site, and such routes weren't sought systematically."]}, "run_times": ["search for forms and paths on the learned potential PET-MAD (111 atoms): 2,159 s on 16 vCPUs (AMD EPYC).", "r²SCAN relaxations of forms, paths and saddles in the DFT code, 16 runs (111 to 127 atoms): 186 to 1,199 s each on 8 vCPUs (AMD EPYC, Intel Xeon).", "search for forms and paths on the learned potential PET-MAD, 8 runs (111 to 127 atoms): 3 to 1,423 s each on 8 vCPUs (AMD EPYC, Intel Xeon).", "r²SCAN single point, with a search for lower electronic states, in the DFT code, 7 runs (111 to 112 atoms): 463 to 1,790 s each on 8 vCPUs (AMD EPYC, Intel Xeon).", "PBEsol stresses of the perfect crystal, for its lattice, in the DFT code (2 atoms): 10 s on 16 vCPUs (AMD EPYC).", "PBEsol single point, with a search for lower electronic states, in the DFT code, 3 runs (111 to 112 atoms): 206 to 338 s each on 8 vCPUs (AMD EPYC, Intel Xeon).", "RPBE stresses of the perfect crystal, for its lattice, in the DFT code (2 atoms): 8 s on 16 vCPUs (AMD EPYC).", "RPBE single point, with a search for lower electronic states, in the DFT code, 3 runs (111 to 112 atoms): 247 to 600 s each on 8 vCPUs (AMD EPYC, Intel Xeon).", "r²SCAN single point, with a search for lower electronic states, in the DFT code, 7 runs (127 to 432 atoms): 29 to 127 s each on one H100.", "PBEsol single point, with a search for lower electronic states, in the DFT code, 2 runs (127 atoms): 16 to 18 s each on one H100.", "RPBE single point, with a search for lower electronic states, in the DFT code, 2 runs (127 atoms): 18 to 24 s each on one H100.", "r²SCAN single point, with a search for lower electronic states, in the DFT code (128 atoms): 207 s on 16 vCPUs (AMD EPYC).", "PBEsol single point, with a search for lower electronic states, in the DFT code (128 atoms): 87 s on 16 vCPUs (AMD EPYC).", "RPBE single point, with a search for lower electronic states, in the DFT code (128 atoms): 80 s on 16 vCPUs (AMD EPYC).", "r²SCAN relaxation (127 atoms): 99 s on 8 vCPUs (AMD EPYC).", "r²SCAN relaxation (431 atoms): 21 s on one H100."]}